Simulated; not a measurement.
{"series": "Adsorption of MoF6 on β-Si₃N₄(0001)", "what_changes": "how the surface is ended", "about": "These values are gathered from the members' own records, and the series may have further members that aren't given here. A pair of members is compared in the methods that have both. The methods disagree on it if two put it in opposite orders, each by more than any stated margin, and it's otherwise too close to tell if one is within that margin. Signs are counted likewise. A percentage is null where the mean size is within the margin. Agreement between methods doesn't show that they're right.", "quantities": [{"quantity": "adsorption energy, in eV", "methods_and_checks": ["Plane-wave PAW DFT, with one adsorbate in a periodic slab's cell. A learned potential proposed the poses, r²SCAN+rVV10 relaxed the best, and the other functionals took its lowest structure, which they relaxed again on metals and left as it was elsewhere, so another form may be lower in them. Each value is for the lowest structure found in which the adsorbate stays whole, counted from the clean slab and the free adsorbate, and is negative for binding. A member that reacted in every start, or in effect in its lowest structure, is missing. Reactions weren't searched for and no barrier was calculated, so a member with no remark on a lower product may be only metastable too. Members can also differ in their cell, as each one's coverage shows, and unlike surfaces in their slab's thickness and in how fully they're ended."], "members": [{"member": "bare β-Si₃N₄(0001)", "note": "0.7 per nm²; F bonded to the surface's Si at 1.64 Å, with 1 Mo–F bond much stretched; counted from a metastable form of the clean slab; the search also met a lower product of a reaction, at -7.36 eV in r²SCAN+rVV10; its class is unchecked against measurements; its own record has a doubt", "r²SCAN+rVV10": -1.8, "rev-vdW-DF2": -1.5, "RPBE-D3": -1.51, "HSE06-D3": -1.72}, {"member": "β-Si₃N₄(0001) with 6.0 F and 6.0 NH per nm²", "note": "0.7 per nm²; no bond to the surface; its class is unchecked against measurements; its own record has a doubt", "r²SCAN+rVV10": -0.4, "rev-vdW-DF2": -0.29, "RPBE-D3": -0.35, "HSE06-D3": -0.38}, {"member": "β-Si₃N₄(0001) with 6.0 NH₂ and 6.0 NH per nm²", "note": "0.7 per nm²; Mo bonded to the surface's N at 2.23 Å, hydrogen-bonded; the search also met a lower product of a reaction, at -1.50 eV in r²SCAN+rVV10; its class is unchecked against measurements; its own record has a doubt", "r²SCAN+rVV10": -1.09, "rev-vdW-DF2": -0.8, "RPBE-D3": -0.72, "HSE06-D3": -1.04}, {"member": "β-Si₃N₄(0001) with 6.0 OH and 6.0 NH per nm²", "note": "0.7 per nm²; Mo bonded to the surface's O at 1.89 Å, hydrogen-bonded, with 1 O–H bond of the slab opened; counted from a metastable form of the clean slab; its class is unchecked against measurements", "r²SCAN+rVV10": -0.77, "rev-vdW-DF2": -0.41, "RPBE-D3": -0.1, "HSE06-D3": -0.59, "ωB97M-V": -0.78}], "agreement": {"margin": 0.05, "all methods": {"on_each_member's_sign": {"agree": 4, "disagree": 0}, "on_each_pair's_order": {"agree": 5, "disagree": 1}}, "rev-vdW-DF2 against r²SCAN+rVV10": {"on_each_member's_sign": {"agree": 4, "disagree": 0}, "on_each_pair's_order": {"agree": 6, "disagree": 0}, "mean_difference": 0.265, "mean_absolute_difference_as_percent_of_the_mean_size": 26.1, "mean_absolute_difference_in_changes_between_members_as_percent_of_their_mean_size": 16.8}, "RPBE-D3 against r²SCAN+rVV10": {"on_each_member's_sign": {"agree": 4, "disagree": 0}, "on_each_pair's_order": {"agree": 5, "disagree": 1}, "mean_difference": 0.345, "mean_absolute_difference_as_percent_of_the_mean_size": 34.0, "mean_absolute_difference_in_changes_between_members_as_percent_of_their_mean_size": 42.9}, "HSE06-D3 against r²SCAN+rVV10": {"on_each_member's_sign": {"agree": 4, "disagree": 0}, "on_each_pair's_order": {"agree": 6, "disagree": 0}, "mean_difference": 0.0825, "mean_absolute_difference_as_percent_of_the_mean_size": 8.1, "mean_absolute_difference_in_changes_between_members_as_percent_of_their_mean_size": 11.3}}}]}